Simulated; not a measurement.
{"material": "I4₁/amd GdVO₄(100) on I4₁/amd YVO₄(100)", "family": "junctions of semiconductors and insulators", "design": {"substrate": "YVO4", "film": "GdVO4", "fit": 1}, "method": "One abrupt interface between two stoichiometric slabs in vacuum, at 0 K, with the film strained to the substrate. Indices are on the axes of each space group's standard setting. Each crystal was relaxed beforehand in r²SCAN+rVV10 in VASP. The learned potential PET-MAD ranked its faces and endings, and with D3 chose the arrangement, and but for magnetic metals and some other magnets set the film's thinning and inner displacements and each slab's far face, which DFT holds as they are. r²SCAN+rVV10 in our DFT code (PAW, 480 eV, dipole correction) relaxed up to 6 Å on each side of the interface, and the same atoms of each slab alone, for up to three pairs of endings. The values are those of the pair with the highest work of separation less the cost of its two cuts, which is the potential's less what the bare slabs gain in DFT. Band edges are those of the unstrained bulk crystals in HSE06, plus any spin–orbit shift from r²SCAN in VASP, lined up by the atoms' potentials in each slab's middle, and followed to the interface along any field there.", "check_against_measurements": {"summary": "The valence offsets were compared with published measurements on 103 pairs, whatever face was measured, and the conduction offsets on 40, many of them derived from measured gaps. They were 0.91 and 0.93 eV off (root mean square). Half of the valence offsets were within 0.38 eV, but 19 missed by over 1 eV, and the worst by 3.9 eV. Sorted afterwards, those with a face that is said to be made neutral by a partly filled plane, or with a warning of a field, did no better than predicting no change, and those with a gap of over 6 eV were about 1.2 eV off. The work and the dipole are unchecked. About a fifth of the library was added after this comparison: most of its magnets, ordered alloys and semimetals, every crystal of over 24 atoms, and those with Pr, Nd or a noble gas.", "properties": {"valence offset": {"bar": "missed, with a mean error in a change of 0.92 eV, against a bar of 0.35 and 1.76 for predicting no change", "least_change_taken_as_resolved": "0.95 eV"}, "conduction offset": {"bar": "missed, with a mean error in a change of 0.70 eV, against a bar of 0.35 and 1.42 for predicting no change", "least_change_taken_as_resolved": "0.95 eV"}}}, "known_limit": "Where our DFT code holds a lanthanide's 4f shell in the core, it uses pslibrary's PAW files with an added f projector. That projector was set by agreement with VASP, so a repeat in VASP isn't wholly independent. Our DFT code often warns that a k-mesh, which is shifted off Γ, lacks the crystal's symmetry. For 107 bulk crystals with that warning, the HSE06 gaps were within 0.1 eV of VASP's. Its effect on the slabs is untested.", "warnings": ["The 4f electrons of Gd are held in the core, as for a trivalent atom, by pslibrary's PAW files with an added f projector that was set by agreement with VASP.", "Nothing tests how far the two crystals would react in time, or whether this interface could be grown. Other faces, endings or oxygen contents can give very different values."], "substrate": {"formula": "YVO4", "space_group": "I4_1/amd", "lattice_lengths_A": [7.104, 7.104, 6.284], "face": "(100)", "cells_in_the_ending": 1, "outer_planes_before_relaxing": "O₂, Y₂V₂O₄ at 1.3 Å, O₂ at 2.6 Å", "on_the_relaxed_bare_face": "each element's outermost atom lies at a depth of 0.0 Å for O, 1.2 Å for V and 1.3 Å for Y", "hse06_gap_eV": 4.45, "r2scan_rvv10_gap_without_spin_orbit_coupling_eV": 3.3, "spin_orbit_coupling_included": true, "bare_ionisation_energy_eV": 8.65, "bare_electron_affinity_eV": 4.2}, "film": {"formula": "GdVO4", "space_group": "I4_1/amd", "lattice_lengths_A": [7.159, 7.159, 6.317], "face": "(100)", "cells_in_the_ending": 1, "outer_planes_before_relaxing": "O₂, Gd₂V₂O₄ at 1.3 Å, O₂ at 2.6 Å", "on_the_relaxed_bare_face": "each element's outermost atom lies at a depth of 0.0 Å for O, 1.2 Å for V and 1.3 Å for Gd", "note": "The lattice lengths are the unstrained crystal's, and the bare levels the strained film's.", "hse06_gap_eV": 4.46, "r2scan_rvv10_gap_without_spin_orbit_coupling_eV": 3.31, "spin_orbit_coupling_included": true, "bare_ionisation_energy_eV": 8.63, "bare_electron_affinity_eV": 4.17}, "fit": "1 cell of GdVO₄(100) on 1 of YVO₄(100), with [001] along [001], in 44.6 Å² and 144 atoms; the film is strained by −0.5% and −0.8% in the plane and +0.6% along its normal", "values": {"valence_offset_eV": -0.06, "conduction_offset_eV": -0.05, "work_of_separation_J_per_m2": 1.58, "shortest_distance_across_A": 2.3, "interface_dipole_eV": -0.08, "alignment": "between types I and II, as the two conduction edges are nearly level"}, "standard_errors": {}, "definitions": {"valence_offset_eV": "The film's valence edge less the substrate's.", "conduction_offset_eV": "The film's conduction edge less the substrate's.", "work_of_separation_J_per_m2": "The energy to part the interface into two relaxed slabs, with the film still strained.", "shortest_distance_across_A": "The shortest distance between an atom of the substrate and one of the film.", "interface_dipole_eV": "How far joining raises the film's levels against the substrate's, from where a common vacuum level puts them."}, "search": ["the learned potential PET-MAD, with D3's dispersion, relaxed 32 placings, and has a work of separation of 1.53 J/m² for this one", "YVO₄ ends, before relaxing and in one cell of its face, in O₂, Y₂V₂O₄ at 1.3 Å, O₂ at 2.6 Å", "GdVO₄ ends, before relaxing and in one cell of its face, in O₂, Gd₂V₂O₄ at 1.3 Å, O₂ at 2.6 Å", "the potential has no spin, and was given Y in place of Gd"], "other_endings": [], "bonding": "shortest distance across 2.30 Å (O–Y, the film's atom first); contacts within 1.17 times their covalent radii and 0.7 Å of both atoms' shortest: O–Y 4.5 per nm² at 2.30 Å, Gd–O 4.5 per nm² at 2.32 Å", "structure": {"cell_A": [[6.284, 0.0, 0.0], [0.0, 7.104, 0.0], [0.0, 0.0, 56.0]], "symbols": "O O Y Y V V O O O O O O O O Y Y V V O O O O O O O O Y Y V V O O O O O O O O Y Y V V O O O O O O O O Y Y V V O O O O O O O O Y Y V V O O O O O O O O Gd Gd V V O O O O O O O O Gd Gd V V O O O O O O O O Gd Gd V V O O O O O O O O Gd Gd V V O O O O O O O O Gd Gd V V O O O O O O O O Gd Gd V V O O O O O O", "substrate_atoms": 72, "positions_from_the_learned_potential_A": [[5.12, 3.55, 7.16], [5.88, 0.0, 7.16], [1.53, 7.1, 8.48], [3.18, 3.55, 8.48], [6.28, 3.55, 8.34], [4.73, 7.1, 8.34], [1.14, 2.25, 8.29], [3.58, 1.3, 8.29], [1.14, 4.85, 8.28], [3.58, 5.8, 8.29], [5.78, 7.1, 9.72], [5.22, 3.55, 9.72], [2.04, 7.1, 10.66], [2.68, 3.55, 10.66], [4.73, 3.55, 11.94], [6.27, 7.1, 11.95], [3.14, 7.1, 11.97], [1.58, 3.55, 11.97], [4.23, 5.8, 11.98], [0.48, 4.86, 11.97], [4.23, 1.31, 11.97], [0.49, 2.24, 11.97], [2.67, 3.55, 13.27], [2.05, 0.0, 13.27], [5.19, 3.55, 14.2], [5.81, 0.0, 14.2], [1.57, 0.0, 15.51], [3.14, 3.55, 15.51], [0.0, 3.55, 15.51], [4.71, 0.0, 15.51], [1.09, 2.24, 15.51], [3.62, 1.31, 15.51], [1.09, 4.87, 15.51], [3.62, 5.79, 15.51], [5.81, 0.0, 16.83], [5.19, 3.55, 16.83], [2.05, 0.0, 17.75], [2.67, 3.55, 17.75], [4.71, 3.55, 19.06], [0.0, 0.0, 19.06], [3.14, 0.0, 19.06], [1.57, 3.55, 19.06], [4.24, 5.79, 19.06], [0.48, 4.87, 19.06], [4.24, 1.31, 19.06], [0.48, 2.24, 19.06], [2.67, 3.55, 20.38], [2.05, 0.0, 20.38], [5.19, 3.55, 21.3], [5.81, 0.0, 21.3], [1.57, 0.0, 22.62], [3.14, 3.55, 22.62], [6.28, 3.56, 22.61], [4.71, 0.0, 22.61], [1.09, 2.25, 22.62], [3.62, 1.31, 22.62], [1.09, 4.86, 22.61], [3.62, 5.8, 22.62], [5.81, 0.0, 23.92], [5.19, 3.56, 23.92], [2.05, 0.0, 24.86], [2.66, 3.56, 24.86], [4.71, 3.56, 26.17], [6.28, 0.01, 26.17], [3.14, 0.01, 26.17], [1.57, 3.56, 26.17], [4.23, 5.81, 26.18], [0.47, 4.87, 26.17], [4.23, 1.32, 26.17], [0.48, 2.25, 26.17], [2.66, 3.56, 27.48], [2.04, 0.01, 27.48], [1.97, 0.02, 48.84], [2.74, 3.57, 48.84], [4.67, 3.57, 47.52], [0.04, 0.02, 47.52], [3.13, 0.02, 47.66], [1.58, 3.57, 47.66], [4.27, 1.32, 47.72], [0.44, 2.27, 47.71], [4.27, 5.82, 47.71], [0.44, 4.87, 47.71], [2.64, 3.57, 46.28], [2.07, 0.02, 46.28], [5.18, 3.57, 45.35], [5.82, 0.02, 45.35], [1.58, 0.02, 44.05], [3.13, 3.57, 44.05], [6.28, 3.57, 44.04], [4.71, 0.02, 44.04], [1.09, 4.88, 44.03], [3.62, 5.82, 44.03], [1.09, 2.27, 44.02], [3.62, 1.33, 44.03], [5.8, 0.02, 42.74], [5.19, 3.57, 42.74], [2.05, 0.02, 41.78], [2.66, 3.58, 41.78], [4.72, 3.57, 40.46], [6.28, 0.02, 40.46], [3.13, 0.02, 40.46], [1.58, 3.58, 40.46], [4.23, 1.33, 40.46], [0.48, 2.27, 40.46], [4.23, 5.82, 40.46], [0.47, 4.88, 40.46], [2.66, 3.58, 39.14], [2.05, 0.02, 39.14], [5.19, 3.57, 38.18], [5.8, 0.03, 38.18], [1.57, 0.02, 36.86], [3.13, 3.57, 36.86], [6.27, 3.57, 36.86], [4.72, 0.02, 36.86], [1.09, 4.88, 36.86], [3.62, 5.82, 36.86], [1.09, 2.27, 36.86], [3.62, 1.33, 36.86], [5.8, 0.02, 35.54], [5.19, 3.57, 35.54], [2.05, 0.02, 34.58], [2.66, 3.58, 34.58], [4.71, 3.57, 33.28], [6.28, 0.02, 33.28], [3.14, 0.02, 33.28], [1.57, 3.57, 33.28], [4.23, 1.33, 33.28], [0.47, 2.26, 33.28], [4.24, 5.82, 33.28], [0.47, 4.88, 33.28], [2.66, 3.57, 31.97], [2.05, 0.02, 31.97], [5.19, 3.57, 31.03], [5.81, 0.02, 31.04], [1.57, 0.02, 29.73], [3.14, 3.57, 29.73], [6.28, 3.57, 29.73], [4.71, 0.02, 29.73], [1.09, 4.88, 29.72], [3.62, 5.81, 29.72], [1.09, 2.26, 29.73], [3.61, 1.32, 29.73], [5.8, 0.02, 28.42], [5.19, 3.56, 28.42]], "relaxed_positions_A": [[5.12, 3.55, 7.16], [5.88, 0.0, 7.16], [1.53, 7.1, 8.48], [3.18, 3.55, 8.48], [6.28, 3.55, 8.34], [4.73, 7.1, 8.34], [1.14, 2.25, 8.29], [3.58, 1.3, 8.29], [1.14, 4.85, 8.28], [3.58, 5.8, 8.29], [5.78, 7.1, 9.72], [5.22, 3.55, 9.72], [2.04, 7.1, 10.66], [2.68, 3.55, 10.66], [4.73, 3.55, 11.94], [6.27, 7.1, 11.95], [3.14, 7.1, 11.97], [1.58, 3.55, 11.97], [4.23, 5.8, 11.98], [0.48, 4.86, 11.97], [4.23, 1.31, 11.97], [0.49, 2.24, 11.97], [2.67, 3.55, 13.27], [2.05, 0.0, 13.27], [5.19, 3.55, 14.2], [5.81, 0.0, 14.2], [1.57, 0.0, 15.51], [3.14, 3.55, 15.51], [0.0, 3.55, 15.51], [4.71, 0.0, 15.51], [1.09, 2.24, 15.51], [3.62, 1.31, 15.51], [1.09, 4.87, 15.51], [3.62, 5.79, 15.51], [5.81, 0.0, 16.83], [5.19, 3.55, 16.83], [2.05, 0.0, 17.75], [2.67, 3.55, 17.75], [4.71, 3.55, 19.06], [0.0, 0.0, 19.06], [3.14, 0.0, 19.06], [1.57, 3.55, 19.06], [4.24, 5.79, 19.06], [0.48, 4.87, 19.06], [4.24, 1.31, 19.06], [0.48, 2.24, 19.06], [2.67, 3.55, 20.38], [2.05, 0.0, 20.38], [5.19, 3.55, 21.3], [5.81, 0.0, 21.3], [1.57, 0.0, 22.61], [3.14, 3.55, 22.61], [6.28, 3.55, 22.61], [4.71, 0.0, 22.61], [1.09, 2.24, 22.61], [3.62, 1.31, 22.61], [1.09, 4.87, 22.61], [3.62, 5.8, 22.61], [5.8, 0.0, 23.92], [5.19, 3.56, 23.92], [2.05, 0.01, 24.85], [2.66, 3.56, 24.85], [4.71, 3.56, 26.16], [6.28, 0.01, 26.16], [3.14, 0.01, 26.16], [1.57, 3.56, 26.16], [4.23, 5.8, 26.16], [0.48, 4.87, 26.16], [4.23, 1.32, 26.16], [0.48, 2.25, 26.16], [2.66, 3.56, 27.47], [2.05, 0.01, 27.47], [1.98, 0.01, 48.9], [2.74, 3.57, 48.9], [4.67, 3.57, 47.58], [0.04, 0.02, 47.58], [3.13, 0.02, 47.72], [1.58, 3.57, 47.71], [4.28, 1.32, 47.77], [0.44, 2.27, 47.77], [4.28, 5.82, 47.77], [0.44, 4.87, 47.77], [2.64, 3.57, 46.33], [2.07, 0.02, 46.34], [5.18, 3.57, 45.41], [5.82, 0.02, 45.41], [1.58, 0.02, 44.11], [3.13, 3.57, 44.11], [6.28, 3.57, 44.1], [4.71, 0.02, 44.1], [1.09, 4.88, 44.09], [3.62, 5.81, 44.09], [1.09, 2.26, 44.08], [3.62, 1.33, 44.08], [5.8, 0.02, 42.8], [5.19, 3.57, 42.8], [2.05, 0.02, 41.84], [2.66, 3.57, 41.84], [4.72, 3.57, 40.52], [6.28, 0.02, 40.52], [3.13, 0.02, 40.52], [1.58, 3.57, 40.52], [4.23, 1.33, 40.52], [0.48, 2.27, 40.52], [4.23, 5.82, 40.52], [0.47, 4.88, 40.52], [2.66, 3.57, 39.2], [2.05, 0.02, 39.2], [5.19, 3.57, 38.24], [5.8, 0.02, 38.24], [1.57, 0.02, 36.92], [3.13, 3.57, 36.92], [6.27, 3.57, 36.92], [4.72, 0.02, 36.92], [1.09, 4.88, 36.92], [3.62, 5.82, 36.92], [1.09, 2.27, 36.92], [3.62, 1.32, 36.92], [5.8, 0.02, 35.6], [5.19, 3.57, 35.6], [2.05, 0.02, 34.64], [2.66, 3.57, 34.64], [4.72, 3.57, 33.32], [6.27, 0.02, 33.32], [3.13, 0.02, 33.33], [1.58, 3.57, 33.33], [4.22, 1.33, 33.32], [0.49, 2.26, 33.32], [4.22, 5.82, 33.32], [0.48, 4.88, 33.32], [2.66, 3.57, 32.01], [2.05, 0.02, 32.01], [5.19, 3.57, 31.04], [5.8, 0.02, 31.04], [1.58, 0.02, 29.73], [3.13, 3.57, 29.73], [6.27, 3.57, 29.73], [4.72, 0.02, 29.73], [1.08, 4.87, 29.73], [3.63, 5.81, 29.73], [1.08, 2.26, 29.73], [3.63, 1.32, 29.73], [5.8, 0.02, 28.41], [5.19, 3.57, 28.41]], "largest_force_eV_per_A": 0.016}, "run_times": ["structure search with the learned potential PET-MAD and D3 (144 atoms): 258 s on 16 vCPUs (Intel Xeon).", "r²SCAN+rVV10 potentials and edges of a bulk crystal in our DFT code (12 atoms): 9 s on 16 vCPUs (AMD EPYC).", "HSE06 band edges of a bulk crystal in our DFT code (12 atoms): 21 s on 16 vCPUs (Intel Xeon).", "r²SCAN+rVV10 potentials and edges of a bulk crystal in our DFT code (12 atoms): 6 s on 16 vCPUs (AMD EPYC).", "HSE06 band edges of a bulk crystal in our DFT code (12 atoms): 31 s on 16 vCPUs (AMD EPYC).", "r²SCAN+rVV10 relaxation of a slab in our DFT code, 2 runs (72 to 144 atoms): 277 to 1,086 s each on 16 vCPUs (AMD EPYC, Intel Xeon).", "r²SCAN+rVV10 single point of a slab in our DFT code, 2 runs (72 to 144 atoms): 155 to 655 s each on 16 vCPUs (AMD EPYC, Intel Xeon).", "r²SCAN+rVV10 relaxation of a slab in our DFT code (72 atoms): 52 s on 16 vCPUs (AMD EPYC).", "r²SCAN+rVV10 single point of a slab in our DFT code (72 atoms): 47 s on 16 vCPUs (Intel Xeon)."]}